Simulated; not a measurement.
{"material": "P-4m2 Ga₂AsP(100) [zincblende (110)] on P-3m1 BaMg₂As₂(0001)", "family": "junctions of semiconductors and insulators", "design": {"substrate": "BaMg2As2", "film": "Ga2AsP", "fit": 1}, "method": "One abrupt interface between two stoichiometric slabs in vacuum, at 0 K, with the film strained to the substrate. Indices are on the axes of each space group's standard setting. Each crystal was relaxed beforehand in r²SCAN+rVV10 in VASP. The learned potential PET-MAD ranked its faces and endings, and with D3 chose the arrangement, and but for magnetic metals and some other magnets set the film's thinning and inner displacements and each slab's far face, which DFT holds as they are. r²SCAN+rVV10 in our DFT code (PAW, 480 eV, dipole correction) relaxed up to 6 Å on each side of the interface, and the same atoms of each slab alone, for up to three pairs of endings. The values are those of the pair with the highest work of separation less the cost of its two cuts, which is the potential's less what the bare slabs gain in DFT. Band edges are those of the unstrained bulk crystals in HSE06, plus any spin–orbit shift from r²SCAN in VASP, lined up by the atoms' potentials in each slab's middle, and followed to the interface along any field there.", "check_against_measurements": {"summary": "The valence offsets were compared with published measurements on 103 pairs, whatever face was measured, and the conduction offsets on 40, many of them derived from measured gaps. They were 0.91 and 0.93 eV off (root mean square). Half of the valence offsets were within 0.38 eV, but 19 missed by over 1 eV, and the worst by 3.9 eV. Sorted afterwards, those with a face that is said to be made neutral by a partly filled plane, or with a warning of a field, did no better than predicting no change, and those with a gap of over 6 eV were about 1.2 eV off. The work and the dipole are unchecked. About a fifth of the library was added after this comparison: most of its magnets, ordered alloys and semimetals, every crystal of over 24 atoms, and those with Pr, Nd or a noble gas.", "properties": {"valence offset": {"bar": "missed, with a mean error in a change of 0.92 eV, against a bar of 0.35 and 1.76 for predicting no change", "least_change_taken_as_resolved": "0.95 eV"}, "conduction offset": {"bar": "missed, with a mean error in a change of 0.70 eV, against a bar of 0.35 and 1.42 for predicting no change", "least_change_taken_as_resolved": "0.95 eV"}}}, "warnings": ["Under this face, Ga₂AsP's ordered cell has planes with unlike shares of As and P, where a random alloy's are alike. So its bare levels and the values belong to this ordering and ending, and needn't be the alloy's.", "Ga₂AsP is a small ordered cell, which stands for a crystal whose mixed atoms are usually disordered. Its gap and band edges may differ from a random one's by a few tenths of an eV.", "Nothing tests how far the two crystals would react in time, or whether this interface could be grown. Other faces, endings or oxygen contents can give very different values."], "substrate": {"formula": "BaMg2As2", "space_group": "P-3m1", "lattice_lengths_A": [4.468, 4.468, 7.729], "face": "(0001)", "cells_in_the_ending": 1, "outer_planes_before_relaxing": "Mg, As at 0.8 Å, Ba at 2.9 Å", "on_the_relaxed_bare_face": "each element's outermost atom lies at a depth of 0.0 Å for Mg, 0.6 Å for As and 2.8 Å for Ba", "hse06_gap_eV": 1.57, "r2scan_rvv10_gap_without_spin_orbit_coupling_eV": 1.4, "spin_orbit_coupling_included": true, "bare_ionisation_energy_eV": 4.26, "bare_electron_affinity_eV": 2.69}, "film": {"formula": "Ga2AsP", "space_group": "P-4m2", "lattice_lengths_A": [3.912, 3.912, 5.561], "face": "(100)", "cells_in_the_ending": 1, "outer_planes_before_relaxing": "GaP, GaAs at 2.0 Å", "on_the_relaxed_bare_face": "each element's outermost atom lies at a depth of 0.0 Å for P, 0.6 Å for Ga and 2.1 Å for As", "note": "The lattice lengths are the unstrained crystal's, and the bare levels the strained film's.", "hse06_gap_eV": 1.76, "r2scan_rvv10_gap_without_spin_orbit_coupling_eV": 1.45, "spin_orbit_coupling_included": true, "bare_ionisation_energy_eV": 5.39, "bare_electron_affinity_eV": 3.63}, "fit": "4 cells of Ga₂AsP(100) on 5 of BaMg₂As₂(0001), with [010] along [1-100], in 86.4 Å² and 171 atoms; the film is strained by +0.4% and −1.1% in the plane and +0.1% along its normal", "values": {"valence_offset_eV": 0.27, "conduction_offset_eV": 0.46, "work_of_separation_J_per_m2": 0.89, "shortest_distance_across_A": 2.45, "interface_dipole_eV": 1.4, "alignment": "staggered (type II), with the lower conduction edge in BaMg₂As₂ and the higher valence edge in Ga₂AsP"}, "standard_errors": {}, "definitions": {"valence_offset_eV": "The film's valence edge less the substrate's.", "conduction_offset_eV": "The film's conduction edge less the substrate's.", "work_of_separation_J_per_m2": "The energy to part the interface into two relaxed slabs, with the film still strained.", "shortest_distance_across_A": "The shortest distance between an atom of the substrate and one of the film.", "interface_dipole_eV": "How far joining raises the film's levels against the substrate's, from where a common vacuum level puts them."}, "search": ["the learned potential PET-MAD, with D3's dispersion, relaxed 32 placings of 2 pairs of endings, and has a work of separation of 0.88 J/m² for this one", "BaMg₂As₂ ends, before relaxing and in one cell of its face, in Mg, As at 0.8 Å, Ba at 2.9 Å", "Ga₂AsP ends, before relaxing and in one cell of its face, in GaP, GaAs at 2.0 Å", "Ga₂AsP's indices are on its ordered cell's axes, and its (100) is the (110) face of its parent zincblende"], "other_endings": ["in the same DFT with Ga₂AsP ending in GaAs, GaP at 2.0 Å, which ranks 0.22 J/m² behind: valence offset −0.02 eV, conduction offset +0.16 eV, dipole +1.10 eV and work of separation 0.67 J/m², with a bare ionisation energy of 5.39 eV for Ga₂AsP and As–Mg nearest across (its joined cell's furthest atom, of As, moved 0.64 Å)"], "bonding": "shortest distance across 2.45 Å (P–Mg, the film's atom first); contacts within 1.17 times their covalent radii and 0.7 Å of both atoms' shortest: P–Mg 4.6 per nm² at 2.45–2.88 Å, Ga–As 3.5 per nm² at 2.56–2.68 Å, Ga–Mg 1.2 per nm² at 2.96 Å", "structure": {"cell_A": [[0.0, 7.739, 0.0], [-11.17, -3.869, 0.0], [0.0, 0.0, 60.48]], "symbols": "Mg As Ba As Mg Mg As Ba As Mg Mg As Ba As Mg Mg As Ba As Mg Mg As Ba As Mg Mg As Ba As Mg Mg As Ba As Mg Mg As Ba As Mg Mg As Ba As Mg Mg As Ba As Mg Mg As Ba As Mg Mg As Ba As Mg Mg As Ba As Mg Mg As Ba As Mg Mg As Ba As Mg Ga As Ga P Ga As Ga P Ga As Ga P Ga As Ga P Ga As Ga P Ga As Ga P Ga As Ga P Ga As Ga P Ga As Ga P Ga As Ga P Ga As Ga P Ga As Ga P Ga As Ga P Ga As Ga P Ga As Ga P Ga As Ga P Ga As Ga P Ga As Ga P Ga As Ga P Ga As Ga P Ga As Ga P Ga As Ga P Ga As Ga P Ga As Ga P", "substrate_atoms": 75, "positions_from_the_learned_potential_A": [[-6.71, 1.29, 7.69], [-8.94, 2.58, 8.27], [-8.93, 0.0, 10.46], [-6.7, 1.29, 12.57], [-8.94, 2.58, 13.37], [-6.7, 1.29, 15.27], [-8.94, 2.58, 16.06], [-8.94, -0.0, 18.18], [-6.7, 1.29, 20.3], [-8.94, 2.58, 21.1], [-6.7, 1.29, 22.99], [-8.94, 2.58, 23.79], [-8.93, 0.03, 25.87], [-6.53, 1.27, 28.53], [-8.77, 2.77, 28.8], [-2.24, 1.29, 7.69], [-4.47, 2.58, 8.27], [-4.47, 0.0, 10.46], [-2.23, 1.29, 12.57], [-4.47, 2.58, 13.37], [-2.23, 1.29, 15.27], [-4.47, 2.58, 16.06], [-4.47, -0.0, 18.18], [-2.23, 1.29, 20.3], [-4.47, 2.58, 21.1], [-2.23, 1.29, 22.99], [-4.47, 2.58, 23.79], [-4.49, 0.0, 25.97], [-2.12, 1.29, 27.79], [-4.14, 2.66, 28.68], [-4.47, 5.16, 7.69], [-6.71, -1.29, 8.27], [-6.7, 3.87, 10.46], [-4.47, 5.16, 12.57], [-6.7, -1.29, 13.37], [-4.47, 5.16, 15.27], [-6.7, -1.29, 16.06], [-6.7, 3.87, 18.18], [-4.47, 5.16, 20.3], [-6.7, -1.29, 21.1], [-4.47, 5.16, 22.99], [-6.7, -1.29, 23.79], [-6.67, 3.86, 25.88], [-4.74, 5.21, 28.16], [-7.2, -1.27, 28.97], [-8.94, -2.58, 7.69], [-0.0, 2.58, 8.27], [-11.17, -3.86, 10.46], [-8.94, -2.58, 12.57], [0.0, 2.58, 13.37], [-8.94, -2.58, 15.27], [0.0, 2.58, 16.06], [0.0, 0.0, 18.18], [-8.94, -2.58, 20.3], [0.0, 2.58, 21.1], [-8.94, -2.58, 22.99], [0.0, 2.58, 23.79], [-0.02, 7.67, 25.86], [-8.97, -2.6, 27.61], [-11.09, -1.36, 28.64], [-0.0, 5.16, 7.69], [-2.24, 6.45, 8.27], [-2.23, 3.87, 10.46], [0.0, 5.16, 12.57], [-2.23, 6.45, 13.37], [0.0, 5.16, 15.27], [-2.23, 6.45, 16.06], [-2.23, 3.87, 18.18], [0.0, 5.16, 20.3], [-2.23, 6.45, 21.1], [0.0, 5.16, 22.99], [-2.23, 6.45, 23.79], [-2.22, 3.9, 25.91], [-0.09, 5.19, 28.36], [-2.42, 6.62, 28.91], [-7.71, 3.01, 52.05], [-0.93, 4.95, 52.79], [-10.84, 1.07, 50.67], [-9.48, 3.01, 50.52], [-8.11, 3.01, 48.57], [-1.06, 4.95, 48.63], [-10.83, 1.07, 46.64], [-9.47, 3.01, 46.64], [-8.13, 3.03, 44.68], [-1.1, 4.97, 44.68], [-10.83, 1.07, 42.73], [-9.47, 3.01, 42.72], [-8.13, 3.03, 40.77], [-1.1, 4.97, 40.77], [-10.83, 1.07, 38.81], [-9.47, 3.01, 38.81], [-8.13, 3.03, 36.85], [-1.1, 4.97, 36.85], [-10.86, 1.1, 34.84], [-9.46, 3.03, 34.93], [-8.05, 3.05, 33.02], [-1.11, 4.97, 32.84], [-10.77, 1.11, 30.86], [-9.44, 3.03, 31.16], [-2.13, 3.01, 52.05], [-6.52, 1.08, 52.79], [-5.25, 1.07, 50.67], [-3.89, 3.01, 50.52], [-2.52, 3.01, 48.57], [-6.65, 1.08, 48.63], [-5.25, 1.07, 46.64], [-3.89, 3.01, 46.64], [-2.55, 3.03, 44.68], [-6.68, 1.1, 44.68], [-5.25, 1.07, 42.73], [-3.89, 3.01, 42.72], [-2.55, 3.03, 40.77], [-6.68, 1.1, 40.77], [-5.25, 1.07, 38.81], [-3.89, 3.01, 38.81], [-2.55, 3.03, 36.85], [-6.68, 1.1, 36.85], [-5.26, 1.08, 34.87], [-3.93, 3.04, 34.94], [-2.57, 3.06, 33.02], [-6.72, 1.06, 32.91], [-5.33, 1.11, 30.91], [-3.86, 2.97, 31.11], [-7.71, -0.86, 52.05], [-0.93, 1.08, 52.79], [-10.84, -2.8, 50.67], [-9.48, -0.86, 50.52], [-8.11, -0.86, 48.57], [-1.06, 1.08, 48.63], [-10.83, -2.8, 46.64], [-9.47, -0.86, 46.64], [-8.13, -0.84, 44.68], [-1.1, 1.1, 44.68], [-10.83, -2.8, 42.73], [-9.47, -0.86, 42.72], [-8.13, -0.84, 40.77], [-1.1, 1.1, 40.77], [-10.83, -2.8, 38.81], [-9.47, -0.86, 38.81], [-8.13, -0.84, 36.85], [-1.1, 1.1, 36.85], [-10.8, -2.78, 34.94], [-9.49, -0.83, 34.92], [-8.16, -0.87, 32.97], [-1.14, 1.11, 33.03], [-10.55, -2.76, 31.45], [-9.36, -0.85, 30.89], [-2.13, 6.88, 52.05], [-6.52, 4.95, 52.79], [-5.25, 4.94, 50.67], [-3.89, -0.86, 50.52], [-2.52, -0.86, 48.57], [-6.65, 4.95, 48.63], [-5.25, 4.94, 46.64], [-3.89, -0.86, 46.64], [-2.55, -0.84, 44.68], [-6.68, 4.97, 44.68], [-5.25, 4.94, 42.73], [-3.89, -0.86, 42.72], [-2.55, -0.84, 40.77], [-6.68, 4.97, 40.77], [-5.25, 4.94, 38.81], [-3.89, -0.86, 38.81], [-2.55, -0.84, 36.85], [-6.68, 4.97, 36.85], [-5.29, 4.98, 34.83], [-3.9, -0.85, 34.93], [-2.57, -0.84, 32.99], [-6.63, 4.99, 32.77], [-4.91, 5.01, 30.83], [-3.78, -0.71, 31.03]], "relaxed_positions_A": [[-6.71, 1.29, 7.69], [-8.94, 2.58, 8.27], [-8.93, 0.0, 10.46], [-6.7, 1.29, 12.57], [-8.94, 2.58, 13.37], [-6.7, 1.29, 15.27], [-8.94, 2.58, 16.06], [-8.94, 0.0, 18.18], [-6.7, 1.29, 20.3], [-8.94, 2.58, 21.1], [-6.7, 1.29, 22.99], [-8.94, 2.58, 23.79], [-8.93, 0.03, 25.89], [-6.52, 1.27, 28.52], [-8.76, 2.77, 28.81], [-2.24, 1.29, 7.69], [-4.47, 2.58, 8.27], [-4.47, 0.0, 10.46], [-2.23, 1.29, 12.57], [-4.47, 2.58, 13.37], [-2.23, 1.29, 15.27], [-4.47, 2.58, 16.06], [-4.47, 0.0, 18.18], [-2.23, 1.29, 20.3], [-4.47, 2.58, 21.1], [-2.23, 1.29, 22.99], [-4.47, 2.58, 23.79], [-4.5, 0.0, 25.97], [-2.13, 1.29, 27.77], [-4.14, 2.66, 28.68], [-4.47, 5.16, 7.69], [-6.71, -1.29, 8.27], [-6.7, 3.87, 10.46], [-4.47, 5.16, 12.57], [-6.7, -1.29, 13.37], [-4.47, 5.16, 15.27], [-6.7, -1.29, 16.06], [-6.7, 3.87, 18.18], [-4.47, 5.16, 20.3], [-6.7, -1.29, 21.1], [-4.47, 5.16, 22.99], [-6.7, -1.29, 23.79], [-6.68, 3.86, 25.89], [-4.74, 5.21, 28.16], [-7.22, -1.28, 29.01], [-8.94, -2.58, 7.69], [-0.0, 2.58, 8.27], [-11.17, -3.86, 10.46], [-8.94, -2.58, 12.57], [0.0, 2.58, 13.37], [-8.94, -2.58, 15.27], [0.0, 2.58, 16.06], [0.0, 0.0, 18.18], [-8.94, -2.58, 20.3], [0.0, 2.58, 21.1], [-8.94, -2.58, 22.99], [0.0, 2.58, 23.79], [-0.01, 7.67, 25.87], [-8.97, -2.61, 27.62], [-11.1, -1.37, 28.64], [-0.0, 5.16, 7.69], [-2.24, 6.45, 8.27], [-2.23, 3.87, 10.46], [0.0, 5.16, 12.57], [-2.23, 6.45, 13.37], [0.0, 5.16, 15.27], [-2.23, 6.45, 16.06], [-2.23, 3.87, 18.18], [0.0, 5.16, 20.3], [-2.23, 6.45, 21.1], [0.0, 5.16, 22.99], [-2.23, 6.45, 23.79], [-2.23, 3.91, 25.91], [-0.09, 5.18, 28.36], [-2.41, 6.62, 28.92], [-7.72, 3.02, 52.06], [-0.94, 4.95, 52.8], [-10.84, 1.08, 50.68], [-9.48, 3.02, 50.53], [-8.11, 3.02, 48.58], [-1.06, 4.95, 48.64], [-10.84, 1.08, 46.65], [-9.48, 3.02, 46.65], [-8.14, 3.04, 44.69], [-1.1, 4.97, 44.69], [-10.84, 1.08, 42.74], [-9.48, 3.02, 42.73], [-8.14, 3.04, 40.78], [-1.1, 4.97, 40.78], [-10.84, 1.08, 38.82], [-9.48, 3.02, 38.82], [-8.14, 3.04, 36.86], [-1.1, 4.97, 36.86], [-10.86, 1.11, 34.85], [-9.46, 3.03, 34.93], [-8.06, 3.06, 33.03], [-1.11, 4.97, 32.84], [-10.77, 1.1, 30.87], [-9.44, 3.02, 31.15], [-2.13, 3.02, 52.06], [-6.52, 1.08, 52.8], [-5.26, 1.08, 50.68], [-3.89, 3.02, 50.53], [-2.53, 3.02, 48.58], [-6.65, 1.08, 48.64], [-5.25, 1.08, 46.65], [-3.89, 3.02, 46.65], [-2.55, 3.04, 44.69], [-6.69, 1.1, 44.69], [-5.25, 1.08, 42.74], [-3.89, 3.02, 42.73], [-2.55, 3.04, 40.78], [-6.69, 1.1, 40.78], [-5.25, 1.08, 38.82], [-3.89, 3.02, 38.82], [-2.55, 3.04, 36.86], [-6.69, 1.1, 36.86], [-5.26, 1.08, 34.87], [-3.93, 3.04, 34.94], [-2.58, 3.05, 33.02], [-6.72, 1.06, 32.91], [-5.34, 1.12, 30.9], [-3.87, 2.97, 31.11], [-7.72, -0.85, 52.06], [-0.94, 1.08, 52.8], [-10.84, -2.79, 50.68], [-9.48, -0.85, 50.53], [-8.11, -0.85, 48.58], [-1.06, 1.08, 48.64], [-10.84, -2.79, 46.65], [-9.48, -0.85, 46.65], [-8.14, -0.83, 44.69], [-1.1, 1.1, 44.69], [-10.84, -2.79, 42.74], [-9.48, -0.85, 42.73], [-8.14, -0.83, 40.78], [-1.1, 1.1, 40.78], [-10.84, -2.79, 38.82], [-9.48, -0.85, 38.82], [-8.14, -0.83, 36.86], [-1.1, 1.1, 36.86], [-10.8, -2.77, 34.94], [-9.49, -0.83, 34.93], [-8.17, -0.88, 32.99], [-1.13, 1.12, 33.02], [-10.54, -2.75, 31.44], [-9.34, -0.84, 30.89], [-2.13, 6.89, 52.06], [-6.52, 4.95, 52.8], [-5.26, 4.95, 50.68], [-3.89, -0.85, 50.53], [-2.53, -0.85, 48.58], [-6.65, 4.95, 48.64], [-5.25, 4.95, 46.65], [-3.89, -0.85, 46.65], [-2.55, -0.83, 44.69], [-6.69, 4.97, 44.69], [-5.25, 4.95, 42.74], [-3.89, -0.85, 42.73], [-2.55, -0.83, 40.78], [-6.69, 4.97, 40.78], [-5.25, 4.95, 38.82], [-3.89, -0.85, 38.82], [-2.55, -0.83, 36.86], [-6.69, 4.97, 36.86], [-5.28, 4.98, 34.84], [-3.9, -0.84, 34.93], [-2.57, -0.83, 32.99], [-6.63, 5.0, 32.76], [-4.9, 5.02, 30.83], [-3.78, -0.7, 31.03]], "largest_force_eV_per_A": 0.025}, "run_times": ["structure search with the learned potential PET-MAD and D3 (171 atoms): 303 s on 16 vCPUs (AMD EPYC).", "r²SCAN+rVV10 potentials and edges of a bulk crystal in our DFT code, 2 runs (4 to 5 atoms): 4 to 7 s each on 16 vCPUs (AMD EPYC, Intel Xeon).", "HSE06 band edges of a bulk crystal in our DFT code, 2 runs (4 to 5 atoms): 6 s each on 16 vCPUs (AMD EPYC).", "r²SCAN+rVV10 relaxation of a slab in our DFT code, 5 runs (75 to 171 atoms): 56 to 468 s each on 16 vCPUs (AMD EPYC).", "r²SCAN+rVV10 single point of a slab in our DFT code, 5 runs (75 to 171 atoms): 60 to 503 s each on 16 vCPUs (AMD EPYC)."]}